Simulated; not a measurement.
{"formula": "Ti6InSi", "space_group": "P-6m2", "property": "Bader charges", "method": {"name": "r²SCAN, with Bader's analysis of the density", "program": "our DFT code", "known_error": "In our tests on over 100 crystals, our DFT code's and VASP's mean charges of an element differed by 0.01 e in the median, and by about 0.3 e at most, in perchlorates, where our DFT code's match a calculation with all the electrons."}, "notes": ["Sites are numbered by element in the order of the structure's list, and are given only where an element's atoms differ by 0.05 e or more.", "A Bader charge is not an oxidation state: in a salt it's usually smaller, and in an alloy it also counts how the atoms share the space.", "Our own script averages the atoms' charges, and gives any maximum of the density on a bond between two like atoms of a non-metal or metalloid to those atoms.", "Electrons between the atoms, as in an electride, count as an atom's unless the density has a maximum there."], "caution": "The crystal's structure or ground state is in some doubt; see the notes after the results.", "structure": {"cell": {"a": 5.76, "c": 4.653}, "sites": [["Ti", "3j", 0.4945, 0.5055, 0], ["Ti", "3k", 0.8325, 0.1675, 0.5], ["In", "1a", 0, 0, 0], ["Si", "1d", "1/3", "2/3", 0.5]], "relaxed_in": "r²SCAN", "starting_structure": "a guess, made by putting other elements into a known structure and scaling its cell"}, "values": {"mean_charges_e": {"Ti": 0.6, "In": -1.68, "Si": -1.93}, "charges_of_unlike_sites_e": {"Ti1": 0.69, "Ti2": 0.52}, "mean_basin_volumes_Å3": {"Ti": 14.0, "In": 25.4, "Si": 24.4}}, "ground_state": {"method": "r²SCAN", "program": "our DFT code", "energy_above_hull_meV_per_atom": 69, "magnetic_order": "antiferromagnetic", "kind_of_order_is_decided_in_this_method": false}, "notes_on_the_results": {"notes": ["The remaining notes are on the crystal's structure and ground state.", "The magnetic order is undecided, since the lowest states are too close to rank with confidence. Only some starts reach its moments, and DFT often gives such a metal moments that the real one lacks, so this one's may not be real."]}, "run_times": {"this_property": ["Our DFT code, r²SCAN single point with Bader charges (16 atoms, 550 k-points, spin-polarised): 4.9 min on 16 vCPUs (AMD EPYC)."]}}